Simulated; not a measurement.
{"formula": "K3CrO3F3", "space_group": "R3", "property": "band gap", "method": {"name": "HSE06, without phonons or spin–orbit coupling, but for the values that name the coupling", "program": "dft", "known_error": "We have no test on chromates, and in our tests on 35 oxides of other early transition metals with wide gaps, HSE06 lay 1.0 eV above the measured edge of absorption on average."}, "notes": ["The chromate ion also absorbs light below this gap, by an excitation within the ion, so the gap is no edge of absorption.", "Coordinates of k are in the reciprocal axes of the conventional cell."], "values": {"band_gap_eV": 4.02, "gap_type": "direct", "valence_top_at": "zone-boundary point k = (0, 0, 1.5)", "conduction_bottom_at": "zone-boundary point k = (0, 0, 1.5)", "least_direct_gap_eV": 4.02, "band_gap_with_spin_orbit_eV": 4.02}, "structure": {"cell": {"a": 6.138, "c": 14.656}, "sites": [["K", "3a", 0, 0, 0], ["K", "3a", 0, 0, 0.247], ["K", "3a", 0, 0, 0.5089], ["Cr", "3a", 0, 0, 0.7584], ["O", "9b", 0.0641, 0.4697, 0.4716], ["F", "9b", 0.1297, 0.7278, 0.328]], "relaxed_in": "r²SCAN", "starting_structure": "a guess, made by putting other elements into a known structure and scaling its cell"}, "ground_state": {"method": "r²SCAN", "program": "dft", "energy_above_hull_meV_per_atom": 71, "band_gap_eV": 2.79, "magnetic_order": "none"}, "notes_on_the_results": {"notes": ["The valence bands are as high at Γ, to within 0.01 eV.", "Spin–orbit coupling doesn't change the gap in r²SCAN on this structure, and so is taken not to change HSE06's."]}, "run_times": {"this_property": ["HSE06 single point (10 atoms, 4×4×4 k-mesh): 18 s on 16 vCPUs (Intel Xeon).", "r²SCAN+SOC single point with band energies (10 atoms, 4×4×4 k-mesh, with a search for the band edges over many further k-points): 18 s on 16 vCPUs (Intel Xeon).", "Together these used 9.6 vCPU-minutes.", "Of these, the runs added for a study of the band edges with spin–orbit coupling (methods run: r²SCAN+SOC) used 4.8 vCPU-minutes.", "A calculation may also rest on runs that weren't added for it."]}}